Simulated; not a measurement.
{"material": "P4/nmm ZrS(001) on P-3m1 La₂O₂S(01-11)", "family": "metals on semiconductors and insulators", "design": {"substrate": "La2O2S", "film": "ZrS", "fit": 1}, "method": "One abrupt interface between two stoichiometric slabs in vacuum, at 0 K, with the film strained to the substrate. Indices are on the axes of each space group's standard setting. Each crystal was relaxed beforehand in r²SCAN+rVV10 in VASP. The learned potential PET-MAD ranked its faces and endings, and with D3 chose the arrangement, and but for magnetic metals and some other magnets set the film's thinning and inner displacements and each slab's far face, which DFT holds as they are. r²SCAN+rVV10 in our DFT code (PAW, 480 eV, dipole correction) relaxed up to 6 Å on each side of the interface, and the same atoms of each slab alone, for up to three pairs of endings. The values are those of the pair with the highest work of separation less the cost of its two cuts, which is the potential's less what the bare slabs gain in DFT. Band edges are those of the unstrained bulk crystals in HSE06, plus any spin–orbit shift from r²SCAN in VASP, lined up by the atoms' potentials in each slab's middle, and followed to the interface along any field there.", "check_against_measurements": {"summary": "The barriers were compared with published measurements on 249 pairs, whatever face was measured and with a pair's two barriers related by its measured gap, and were 0.45 eV off for electrons and 0.53 for holes (root mean square), with the largest misses on wide gaps. Their differences between two substrates under one metal beat predicting none, though for electrons only narrowly without the gaps of over 5 eV, but those between two metals on one substrate didn't: they were 0.44 eV off against 0.38, though 70% of those measured at 0.2 eV or more had the right sign. The works were compared with those of 62 pairs, mostly from liquid drops on ceramics or glass and then raised by 28% (the median by which the solid metals' calculated surface energies exceed their liquids' measured surface tensions), and were 0.76 J/m² too high on average, most of all on nitrides, SiC and diamond, and their differences were worse than predicting none (1.04 against 0.54 J/m²). The dipole is unchecked. Where two metals' barriers were calculated to differ by 0.65 eV or more, the measured difference was typically a third of that, so a ranking of metals is the calculation's, and may not hold in real contacts. The 25 electron barriers that were calculated at 0.6 eV or less, with 1.5 eV or more for holes, were 0.5 eV too low on average. About a fifth of the library was added after this comparison: most of its magnets, ordered alloys and semimetals, every crystal of over 24 atoms, and those with Pr, Nd or a noble gas. Eleven electron barriers with those metals, seven of them Cr's, were then 0.77 eV off, or 0.43 without Cr on BN, which was 2.2 eV too low. Three more were stopped unfinished.", "properties": {"electron barrier": {"bar": "missed, with an error in a change of substrate of 0.63 eV, against a bar of 0.40 and 1.31 for predicting no change", "least_change_taken_as_resolved": "0.65 eV"}, "hole barrier": {"bar": "missed, with an error in a change of substrate of 0.80 eV, against a bar of 0.40 and 1.71 for predicting no change", "least_change_taken_as_resolved": "0.8 eV"}}, "failed": {"a barrier's change between two metals on one substrate": "an error of 0.44 eV, against a bar of 0.40 and 0.38 for predicting no change", "work of separation": "an error in a change of 1.04 J/m², against a bar of 0.45 and 0.54 for predicting no change"}}, "known_limit": "Against measurements of liquid metals on crystals with a gap, this method's works of separation did worse than predicting no change. They are those of ideal, clean faces, and can be many times the measured ones, above all on diamond, SiC and nitrides.", "warnings": ["Nothing tests how far the two crystals would react in time, or whether this interface could be grown. Other faces, endings or oxygen contents can give very different values."], "substrate": {"formula": "La2O2S", "space_group": "P-3m1", "lattice_lengths_A": [4.042, 4.042, 6.931], "face": "(01-11)", "cells_in_the_ending": 1, "outer_planes_before_relaxing": "O, LaS at 0.8 Å, La at 1.1 Å, O at 1.8 Å", "on_the_relaxed_bare_face": "each element's outermost atom lies at a depth of 0.0 Å for O, 0.5 Å for La and 0.6 Å for S", "hse06_gap_eV": 4.08, "r2scan_rvv10_gap_without_spin_orbit_coupling_eV": 3.34, "spin_orbit_coupling_included": true, "bare_ionisation_energy_eV": 5.66, "bare_electron_affinity_eV": 1.58}, "film": {"formula": "ZrS", "space_group": "P4/nmm", "lattice_lengths_A": [3.592, 3.592, 5.526], "face": "(001)", "cells_in_the_ending": 1, "outer_planes_before_relaxing": "S, Zr at 0.6 Å, Zr at 2.7 Å", "on_the_relaxed_bare_face": "each element's outermost atom lies at a depth of 0.0 Å for S and 0.8 Å for Zr", "note": "The lattice lengths are the unstrained crystal's, and the bare levels the strained film's.", "bare_work_function_eV": 3.45}, "fit": "10 cells of ZrS(001) on 4 of La₂O₂S(01-11), with [120] along [2-1-10], in 125.6 Å² and 240 atoms; the film is strained by +0.7% and −3.3% in the plane and +2.0% along its normal", "values": {"electron_barrier_eV": 1.41, "hole_barrier_eV": 2.68, "work_of_separation_J_per_m2": 0.54, "shortest_distance_across_A": 2.06, "interface_dipole_eV": 0.46}, "standard_errors": {}, "definitions": {"electron_barrier_eV": "The substrate's conduction edge less the Fermi level.", "hole_barrier_eV": "The Fermi level less the substrate's valence edge.", "work_of_separation_J_per_m2": "The energy to part the interface into two relaxed slabs, with the film still strained.", "shortest_distance_across_A": "The shortest distance between an atom of the substrate and one of the film.", "interface_dipole_eV": "How far joining raises the film's levels against the substrate's, from where a common vacuum level puts them."}, "search": ["the learned potential PET-MAD, with D3's dispersion, relaxed 32 placings, and has a work of separation of 0.50 J/m² for this one", "La₂O₂S ends, before relaxing and in one cell of its face, in O, LaS at 0.8 Å, La at 1.1 Å, O at 1.8 Å", "ZrS ends, before relaxing and in one cell of its face, in S, Zr at 0.6 Å, Zr at 2.7 Å"], "other_endings": [], "bonding": "shortest distance across 2.06 Å (Zr–O, the film's atom first); contacts within 1.17 times their covalent radii and 0.7 Å of both atoms' shortest: Zr–O 0.8 per nm² at 2.06 Å, S–La 4.0 per nm² at 3.07–3.65 Å, Zr–La 4.0 per nm² at 3.98–4.40 Å", "structure": {"cell_A": [[-8.085, 0.0, 0.0], [0.0, -15.531, 0.0], [0.0, 0.0, 48.0]], "symbols": "O La S La O O La S La O O La S La O O La S La O O La S La O O La S La O O La S La O O La S La O O La S La O O La S La O O La S La O O La S La O O La S La O O La S La O O La S La O O La S La O O La S La O O La S La O O La S La O O La S La O O La S La O O La S La O O La S La O O La S La O S Zr Zr S S Zr Zr S S Zr Zr S S Zr Zr S S Zr Zr S S Zr Zr S S Zr Zr S S Zr Zr S S Zr Zr S S Zr Zr S S Zr Zr S S Zr Zr S S Zr Zr S S Zr Zr S S Zr Zr S S Zr Zr S S Zr Zr S S Zr Zr S S Zr Zr S S Zr Zr S S Zr Zr S S Zr Zr S S Zr Zr S S Zr Zr S S Zr Zr S S Zr Zr S S Zr Zr S S Zr Zr S S Zr Zr S S Zr Zr S", "substrate_atoms": 120, "positions_from_the_learned_potential_A": [[-2.02, -4.26, 6.78], [-4.05, -5.34, 7.32], [-2.02, -7.7, 7.37], [-2.02, -2.17, 7.73], [-4.04, -3.21, 8.48], [-4.04, -5.86, 9.65], [-2.02, -6.96, 10.38], [-2.02, -1.45, 10.59], [-4.04, -3.72, 10.78], [-2.02, -4.8, 11.49], [-2.02, -7.44, 12.77], [-2.02, -0.77, 13.53], [-4.04, -3.03, 13.69], [-2.02, -5.29, 13.86], [-4.04, -6.38, 14.62], [-2.02, -1.26, 15.9], [-4.04, -2.35, 16.65], [-2.02, -4.61, 16.82], [-4.04, -6.87, 16.99], [-4.04, -0.19, 17.74], [-4.04, -2.8, 19.02], [-2.02, -3.9, 19.72], [-4.04, -6.16, 19.92], [-4.05, -0.65, 20.12], [-2.02, -1.75, 20.84], [-2.01, -4.46, 22.01], [-4.01, -5.42, 22.78], [-6.05, -7.71, 23.0], [-1.99, -2.24, 23.15], [-3.99, -3.26, 23.56], [-0.0, -12.03, 6.78], [-2.03, -13.11, 7.32], [-0.0, -15.47, 7.37], [-0.0, -9.94, 7.73], [-2.02, -10.97, 8.48], [-2.02, -13.62, 9.65], [-0.0, -14.72, 10.38], [-0.0, -9.22, 10.59], [-2.02, -11.48, 10.78], [-8.08, -12.57, 11.49], [-0.0, -15.21, 12.77], [-8.08, -8.54, 13.53], [-2.02, -10.8, 13.69], [-0.0, -13.05, 13.86], [-2.02, -14.15, 14.62], [-0.0, -9.02, 15.9], [-2.02, -10.12, 16.65], [0.0, -12.37, 16.82], [-2.02, -14.63, 16.99], [-2.02, -7.96, 17.74], [-2.02, -10.58, 19.01], [-0.03, -11.67, 19.75], [-2.03, -13.93, 19.96], [-2.02, -8.41, 20.1], [-0.01, -9.53, 20.83], [-0.17, -12.14, 22.14], [-2.07, -13.26, 22.92], [-4.08, -15.38, 23.09], [-0.03, -9.97, 23.16], [-2.19, -11.09, 24.24], [-6.07, -4.26, 6.78], [-0.01, -5.34, 7.32], [-6.07, -7.7, 7.37], [-6.07, -2.17, 7.73], [-0.0, -3.21, 8.48], [-0.0, -5.86, 9.65], [-6.07, -6.96, 10.38], [-6.07, -1.45, 10.59], [-0.0, -3.72, 10.78], [-6.06, -4.8, 11.49], [-6.06, -7.44, 12.77], [-6.06, -0.77, 13.53], [-8.08, -3.03, 13.69], [-6.06, -5.29, 13.86], [-8.08, -6.38, 14.62], [-6.06, -1.26, 15.9], [-8.08, -2.35, 16.65], [-6.06, -4.61, 16.82], [-0.0, -6.87, 16.99], [-8.08, -0.19, 17.74], [-8.08, -2.8, 19.02], [-6.06, -3.9, 19.73], [-8.08, -6.16, 19.91], [-0.0, -0.66, 20.13], [-6.06, -1.75, 20.86], [-6.01, -4.44, 22.02], [-8.07, -5.46, 22.76], [-1.98, -7.72, 23.06], [-6.05, -2.26, 23.17], [-8.05, -3.34, 23.52], [-4.05, -12.03, 6.78], [-6.07, -13.11, 7.32], [-4.04, -15.47, 7.37], [-4.04, -9.94, 7.73], [-6.06, -10.97, 8.48], [-6.07, -13.62, 9.65], [-4.05, -14.72, 10.38], [-4.04, -9.22, 10.59], [-6.06, -11.48, 10.78], [-4.04, -12.57, 11.49], [-4.04, -15.21, 12.77], [-4.04, -8.54, 13.53], [-6.06, -10.8, 13.69], [-4.04, -13.05, 13.86], [-6.06, -14.15, 14.62], [-4.04, -9.02, 15.9], [-6.06, -10.12, 16.65], [-4.04, -12.37, 16.82], [-6.06, -14.63, 16.99], [-6.06, -7.96, 17.74], [-6.07, -10.59, 19.02], [-4.03, -11.66, 19.75], [-6.08, -13.9, 19.98], [-6.06, -8.43, 20.1], [-4.03, -9.52, 20.84], [-3.96, -12.14, 22.11], [-6.08, -13.17, 22.81], [-0.03, -15.45, 23.1], [-4.09, -9.96, 23.16], [-6.11, -10.98, 23.45], [-4.05, -14.21, 41.22], [-4.86, -11.88, 40.46], [-4.04, -14.21, 38.54], [-4.85, -11.88, 37.77], [-4.04, -14.2, 35.42], [-4.85, -11.87, 34.74], [-4.04, -14.2, 32.7], [-4.85, -11.87, 32.02], [-4.02, -14.17, 29.61], [-4.79, -11.86, 28.8], [-3.99, -14.21, 26.9], [-4.9, -11.91, 26.09], [-5.66, -1.78, 41.22], [-6.47, -14.98, 40.46], [-5.66, -1.78, 38.54], [-6.47, -14.98, 37.77], [-5.66, -1.78, 35.42], [-6.47, -14.98, 34.74], [-5.66, -1.77, 32.7], [-6.47, -14.97, 32.02], [-5.65, -1.76, 29.72], [-6.45, -14.95, 28.91], [-5.65, -1.78, 27.08], [-6.43, -15.0, 26.21], [-0.81, -0.23, 41.22], [-1.62, -13.43, 40.46], [-0.81, -0.23, 38.54], [-1.62, -13.43, 37.77], [-0.81, -0.22, 35.42], [-1.62, -13.42, 34.74], [-0.81, -0.22, 32.7], [-1.62, -13.42, 32.02], [-0.81, -0.16, 29.64], [-1.62, -13.36, 28.8], [-0.78, -0.25, 26.97], [-1.55, -13.53, 26.1], [-4.05, -6.44, 41.22], [-4.86, -4.11, 40.46], [-4.04, -6.44, 38.54], [-4.85, -4.11, 37.77], [-4.04, -6.43, 35.42], [-4.85, -4.1, 34.74], [-4.04, -6.43, 32.7], [-4.85, -4.1, 32.02], [-4.04, -6.49, 29.67], [-4.86, -4.12, 29.0], [-4.08, -6.41, 27.02], [-4.9, -4.1, 26.29], [-7.28, -4.89, 41.22], [-0.01, -2.56, 40.46], [-7.28, -4.89, 38.54], [-8.08, -2.56, 37.77], [-7.28, -4.88, 35.42], [-0.0, -2.55, 34.74], [-7.28, -4.88, 32.7], [-0.0, -2.55, 32.02], [-7.29, -4.9, 29.71], [-0.0, -2.54, 29.0], [-7.32, -4.88, 27.07], [-8.08, -2.56, 26.32], [-2.43, -3.34, 41.22], [-3.24, -1.0, 40.46], [-2.43, -3.33, 38.54], [-3.23, -1.0, 37.77], [-2.43, -3.33, 35.42], [-3.23, -1.0, 34.74], [-2.43, -3.33, 32.7], [-3.23, -1.0, 32.02], [-2.43, -3.33, 29.71], [-3.22, -0.99, 28.95], [-2.45, -3.34, 27.06], [-3.22, -1.05, 26.26], [-5.66, -9.55, 41.22], [-6.47, -7.22, 40.46], [-5.66, -9.55, 38.54], [-6.47, -7.22, 37.77], [-5.66, -9.54, 35.42], [-6.47, -7.21, 34.74], [-5.66, -9.54, 32.7], [-6.47, -7.21, 32.02], [-5.67, -9.58, 29.61], [-6.48, -7.24, 28.96], [-5.62, -9.53, 26.95], [-6.51, -7.18, 26.3], [-0.81, -7.99, 41.22], [-1.62, -5.66, 40.46], [-0.81, -7.99, 38.54], [-1.62, -5.66, 37.77], [-0.81, -7.99, 35.42], [-1.62, -5.66, 34.74], [-0.81, -7.98, 32.7], [-1.62, -5.66, 32.02], [-0.83, -8.02, 29.62], [-1.63, -5.68, 28.92], [-0.87, -7.99, 26.92], [-1.65, -5.61, 26.17], [-7.28, -12.65, 41.22], [-0.01, -10.32, 40.46], [-7.28, -12.65, 38.54], [-8.08, -10.32, 37.77], [-7.28, -12.65, 35.42], [-0.0, -10.32, 34.74], [-7.28, -12.64, 32.7], [-0.0, -10.32, 32.02], [-7.25, -12.62, 29.6], [-0.05, -10.33, 28.83], [-7.28, -12.66, 26.93], [-7.96, -10.27, 26.2], [-2.43, -11.1, 41.22], [-3.24, -8.77, 40.46], [-2.43, -11.1, 38.54], [-3.23, -8.77, 37.77], [-2.43, -11.09, 35.42], [-3.23, -8.76, 34.74], [-2.43, -11.09, 32.7], [-3.23, -8.76, 32.02], [-2.42, -11.1, 29.77], [-3.23, -8.83, 28.83], [-2.35, -11.09, 26.3], [-3.31, -8.67, 26.14]], "relaxed_positions_A": [[-2.02, -4.26, 6.78], [-4.05, -5.34, 7.32], [-2.02, -7.7, 7.37], [-2.02, -2.17, 7.73], [-4.04, -3.21, 8.48], [-4.04, -5.86, 9.65], [-2.02, -6.96, 10.38], [-2.02, -1.45, 10.59], [-4.04, -3.72, 10.78], [-2.02, -4.8, 11.49], [-2.02, -7.44, 12.77], [-2.02, -0.77, 13.53], [-4.04, -3.03, 13.69], [-2.02, -5.29, 13.86], [-4.04, -6.38, 14.62], [-2.02, -1.26, 15.9], [-4.04, -2.35, 16.65], [-2.02, -4.61, 16.82], [-4.04, -6.87, 16.99], [-4.04, -0.19, 17.74], [-4.05, -2.81, 19.02], [-2.02, -3.92, 19.74], [-4.04, -6.18, 19.93], [-4.05, -0.67, 20.14], [-2.03, -1.76, 20.86], [-2.02, -4.47, 22.03], [-4.02, -5.45, 22.81], [-6.06, -7.74, 23.04], [-2.0, -2.27, 23.19], [-4.0, -3.3, 23.61], [-0.0, -12.03, 6.78], [-2.03, -13.11, 7.32], [-0.0, -15.47, 7.37], [-0.0, -9.94, 7.73], [-2.02, -10.97, 8.48], [-2.02, -13.62, 9.65], [-0.0, -14.72, 10.38], [-0.0, -9.22, 10.59], [-2.02, -11.48, 10.78], [-8.08, -12.57, 11.49], [0.0, -15.21, 12.77], [-8.08, -8.54, 13.53], [-2.02, -10.8, 13.69], [0.0, -13.05, 13.86], [-2.02, -14.15, 14.62], [0.0, -9.02, 15.9], [-2.02, -10.12, 16.65], [0.0, -12.37, 16.82], [-2.02, -14.63, 16.99], [-2.02, -7.96, 17.74], [-2.02, -10.59, 19.02], [-0.03, -11.69, 19.78], [-2.03, -13.95, 19.97], [-2.02, -8.43, 20.12], [-0.02, -9.54, 20.86], [-0.16, -12.17, 22.16], [-2.06, -13.29, 22.95], [-4.09, -15.41, 23.14], [-0.02, -10.0, 23.2], [-2.18, -11.11, 24.27], [-6.07, -4.26, 6.78], [-0.01, -5.34, 7.32], [-6.07, -7.7, 7.37], [-6.07, -2.17, 7.73], [-0.0, -3.21, 8.48], [-0.0, -5.86, 9.65], [-6.07, -6.96, 10.38], [-6.07, -1.45, 10.59], [-0.0, -3.72, 10.78], [-6.06, -4.8, 11.49], [-6.06, -7.44, 12.77], [-6.06, -0.77, 13.53], [-8.08, -3.03, 13.69], [-6.06, -5.29, 13.86], [-8.08, -6.38, 14.62], [-6.06, -1.26, 15.9], [-8.08, -2.35, 16.65], [-6.06, -4.61, 16.82], [0.0, -6.87, 16.99], [-8.08, -0.19, 17.74], [-8.09, -2.81, 19.02], [-6.06, -3.92, 19.75], [-8.08, -6.18, 19.92], [-0.01, -0.67, 20.14], [-6.07, -1.76, 20.87], [-6.03, -4.47, 22.04], [-8.09, -5.5, 22.79], [-1.99, -7.75, 23.09], [-6.06, -2.3, 23.19], [-8.07, -3.38, 23.59], [-4.05, -12.03, 6.78], [-6.07, -13.11, 7.32], [-4.04, -15.47, 7.37], [-4.04, -9.94, 7.73], [-6.06, -10.97, 8.48], [-6.07, -13.62, 9.65], [-4.05, -14.72, 10.38], [-4.04, -9.22, 10.59], [-6.06, -11.48, 10.78], [-4.04, -12.57, 11.49], [-4.04, -15.21, 12.77], [-4.04, -8.54, 13.53], [-6.06, -10.8, 13.69], [-4.04, -13.05, 13.86], [-6.06, -14.15, 14.62], [-4.04, -9.02, 15.9], [-6.06, -10.12, 16.65], [-4.04, -12.37, 16.82], [-6.06, -14.63, 16.99], [-6.06, -7.96, 17.74], [-6.07, -10.6, 19.03], [-4.03, -11.68, 19.77], [-6.08, -13.92, 19.99], [-6.07, -8.45, 20.12], [-4.03, -9.53, 20.86], [-3.97, -12.17, 22.13], [-6.08, -13.22, 22.85], [-0.03, -15.48, 23.15], [-4.1, -9.98, 23.19], [-6.11, -11.03, 23.53], [-4.03, -14.23, 41.07], [-4.83, -11.9, 40.31], [-4.02, -14.23, 38.39], [-4.83, -11.9, 37.63], [-4.02, -14.23, 35.28], [-4.83, -11.9, 34.59], [-4.02, -14.22, 32.56], [-4.83, -11.89, 31.88], [-3.99, -14.2, 29.6], [-4.76, -11.89, 28.89], [-3.94, -14.21, 26.92], [-4.88, -11.93, 26.17], [-5.64, -1.81, 41.07], [-6.45, -15.01, 40.31], [-5.64, -1.81, 38.39], [-6.45, -15.01, 37.63], [-5.64, -1.8, 35.28], [-6.45, -15.0, 34.59], [-5.64, -1.8, 32.56], [-6.45, -15.0, 31.88], [-5.63, -1.78, 29.69], [-6.41, -14.98, 28.98], [-5.6, -1.77, 27.1], [-6.4, -15.01, 26.25], [-0.79, -0.25, 41.07], [-1.6, -13.45, 40.31], [-0.79, -0.25, 38.39], [-1.59, -13.45, 37.63], [-0.79, -0.25, 35.28], [-1.6, -13.45, 34.59], [-0.79, -0.24, 32.56], [-1.6, -13.45, 31.88], [-0.78, -0.18, 29.62], [-1.6, -13.39, 28.87], [-0.75, -0.23, 26.98], [-1.54, -13.55, 26.1], [-4.03, -6.47, 41.07], [-4.83, -4.14, 40.31], [-4.02, -6.47, 38.39], [-4.83, -4.14, 37.63], [-4.02, -6.46, 35.28], [-4.83, -4.13, 34.59], [-4.02, -6.46, 32.56], [-4.83, -4.13, 31.88], [-4.03, -6.52, 29.64], [-4.84, -4.15, 29.09], [-4.06, -6.47, 27.04], [-4.91, -4.14, 26.36], [-7.26, -4.91, 41.07], [0.02, -2.58, 40.31], [-7.26, -4.91, 38.39], [-8.06, -2.58, 37.63], [-7.25, -4.91, 35.28], [0.02, -2.58, 34.59], [-7.25, -4.9, 32.56], [0.02, -2.58, 31.88], [-7.26, -4.91, 29.69], [0.04, -2.56, 29.09], [-7.34, -4.92, 27.09], [-8.07, -2.58, 26.41], [-2.41, -3.36, 41.07], [-3.22, -1.03, 40.31], [-2.4, -3.36, 38.39], [-3.21, -1.03, 37.63], [-2.4, -3.35, 35.28], [-3.21, -1.02, 34.59], [-2.4, -3.35, 32.56], [-3.21, -1.02, 31.88], [-2.4, -3.35, 29.69], [-3.21, -1.02, 29.03], [-2.46, -3.39, 27.09], [-3.19, -1.08, 26.29], [-5.64, -9.57, 41.07], [-6.45, -7.24, 40.31], [-5.64, -9.57, 38.39], [-6.45, -7.24, 37.63], [-5.64, -9.57, 35.28], [-6.45, -7.24, 34.59], [-5.64, -9.56, 32.56], [-6.45, -7.23, 31.88], [-5.66, -9.6, 29.59], [-6.48, -7.25, 29.03], [-5.56, -9.56, 26.98], [-6.49, -7.21, 26.35], [-0.79, -8.02, 41.07], [-1.6, -5.69, 40.31], [-0.79, -8.02, 38.39], [-1.59, -5.69, 37.63], [-0.79, -8.01, 35.28], [-1.6, -5.68, 34.59], [-0.79, -8.01, 32.56], [-1.6, -5.68, 31.88], [-0.81, -8.03, 29.61], [-1.59, -5.69, 29.03], [-0.88, -8.02, 26.94], [-1.65, -5.64, 26.18], [-7.26, -12.68, 41.07], [0.02, -10.35, 40.31], [-7.26, -12.68, 38.39], [-8.06, -10.35, 37.63], [-7.25, -12.67, 35.28], [0.02, -10.34, 34.59], [-7.25, -12.67, 32.56], [0.02, -10.34, 31.88], [-7.22, -12.64, 29.56], [-0.03, -10.35, 28.92], [-7.32, -12.66, 26.95], [-7.94, -10.27, 26.25], [-2.41, -11.13, 41.07], [-3.22, -8.8, 40.31], [-2.4, -11.12, 38.39], [-3.21, -8.79, 37.63], [-2.4, -11.12, 35.28], [-3.21, -8.79, 34.59], [-2.4, -11.12, 32.56], [-3.21, -8.79, 31.88], [-2.4, -11.12, 29.73], [-3.2, -8.84, 28.91], [-2.34, -11.11, 26.32], [-3.28, -8.7, 26.16]], "largest_force_eV_per_A": 0.049}, "run_times": ["structure search with the learned potential PET-MAD and D3 (240 atoms): 356 s on 16 vCPUs (AMD EPYC).", "r²SCAN+rVV10 potentials and edges of a bulk crystal in our DFT code (5 atoms): 5 s on 16 vCPUs (AMD EPYC).", "HSE06 band edges of a bulk crystal in our DFT code (5 atoms): 8 s on 16 vCPUs (AMD EPYC).", "r²SCAN+rVV10 relaxation of a slab in our DFT code, 3 runs (120 to 240 atoms): 86 to 716 s each on 16 vCPUs (AMD EPYC).", "r²SCAN+rVV10 single point of a slab in our DFT code (240 atoms): 273 s on 60 vCPUs (Intel Xeon).", "r²SCAN+rVV10 single point of a slab in our DFT code, 2 runs (120 atoms): 33 to 145 s each on 16 vCPUs (AMD EPYC)."]}